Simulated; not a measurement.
{"property": "local vibrational modes of a defect", "host": "silicon", "formula": "Si", "defect": "Al on a site of Si paired with N on a site of Si", "symbol": "Al_Si–N_Si", "charge": "0", "space_group_of_the_host": "Fd-3m", "series": ["Local modes of N on a site of Si paired with another defect, in silicon", "Local modes of Al_Si–N_Si in silicon, by charge", "Local modes of Al_Si–N_Si(0) across hosts"], "method": "Every value is calculated by DFT, and not measured, in the plane-wave PAW program VASP 6.6.1, and is in the meta-GGA r²SCAN unless it's under another method's name. The cell has 216 sites, on the lattice of r²SCAN in our DFT code, with one mean-value k-point, a cutoff of 500 eV and the PAW files Al, N_GW_new and Si. Each run began with a rough one in PBEsol. The form and spin that it starts from were the lowest at this charge in HSE06, in a search of many sites, shapes and spins in our DFT code, on an earlier build, in which this charge is stable for some Fermi levels. That leaves out states whose carrier spreads into the host's bands. Such a search misses a lower form in about 4% of cases. r²SCAN relaxed that start, and moved each light atom (N#2 and Al#1) by ±0.02 Å along three axes. The other force constants began as the perfect supercell's in r²SCAN, with guessed springs for new bonds. Those that a local mode needs were then calculated, by further moves along it, until at least 95% of it lay along calculated moves. That analysis is by our own code. To compare methods, r²SCAN, the screened hybrid HSE06 and the GGAs PBEsol and RPBE were each set to relax the defect in a cell of 64 sites with one k-point, and to move one light atom there along its stiffest axis. All keep that one lattice. Each method's own would change its values. There is no dispersion term, spin–orbit coupling, temperature or zero-point expansion of the lattice.", "lab_check": "For modes of heavier atoms, r²SCAN passed a check against 45 measured lines in semiconductors, with none in an oxide. It found no mode for one. Its harmonic values of the rest were 2.0% off on average and 9% at worst, and its changes between defects in one host were 8% off, with the right sign in 269 of the 270 that were over 3%. HSE06 was about 2% off, and PBEsol and RPBE 3 to 4% too low. Over both H and heavier atoms, 45 isotope shifts were 4.6% off. Most of the measured lines were read in abstracts, reviews and tables, and no mode in a gap of the host's bands was among them.", "known_error": "In four defects in silicon, a 2×2×2 k-mesh changed the local modes in this cell by at most 1.3%. But it changed the two of H beside Pt by 6% and 25%, and H beside Ag didn't converge on it, so a defect with a deep level and a soft bond can be much further off. Harder PAW files at 950 eV changed 115 defects' modes by 0.5% on average and 7% at most. Moving every atom changed three defects' by at most 0.2%. A mode near a band's edge can count as local in one cell and not in another, and one can be missed if it's weakly localised, above all in a gap, or if it lies mostly on a displaced neighbour. Under 1,000 cm⁻¹ HSE06's values, which come from its forces, are now and then rough. ", "definitions": "A local mode here lies outside the perfect crystal's phonon bands (over 1% above their top, or in a gap and 2.5% clear of them), and has at least 30% of its kinetic energy on the light atoms and their neighbours. The defect's other atoms may have modes of their own, which are given apart, and only where they were calculated and lie over 2% above the bands. The point group is that of the atoms within about 3 Å of the defect, to 0.05 Å. Modes that it makes degenerate are given as one, at their mean, since the cell's shape and its k-points can split them, and can lower the point group too. Wavenumbers are harmonic unless they're called anharmonic, and are for each element's commonest isotope. Whether a mode shows in infrared absorption or Raman scattering isn't calculated. A light atom's force constants and own wavenumbers are with every other atom held, along its three principal axes, and aren't lines of a spectrum. Its quartiles are those of the wavenumbers among which its kinetic energy along that axis is shared once all atoms move. Inside the host's bands these are rough, since they rest mostly on the perfect crystal's force constants, and are no sharp lines. A small v is a vacancy.", "structure_in_r²SCAN": {"shape": "One Al lies 0.39 Å from a 4-fold site of Si, with 1 N at 2.12 Å and 3 Si at 2.47 Å. One N lies on a 4-fold site of Si, with 3 Si at 1.97 Å and 1 Al at 2.12 Å. Those two atoms are 2.12 Å apart.", "point_group": "C3v", "atoms_Å": {"Al#1": "0.000 0.000 0.000", "N#2": "1.222 -1.224 -1.221", "Si#3": "2.319 -2.318 -0.005", "Si#4": "0.007 -2.321 -2.319", "Si#5": "2.320 -0.004 -2.318", "Si#6": "1.169 1.537 1.540", "Si#7": "-1.539 1.537 -1.170", "Si#8": "-1.539 -1.171 1.540"}, "largest_force_left_eV/Å": 0.009}, "electrons_in_r²SCAN": {"net_spin_μB": 0, "least_gap_within_one_spin_at_the_k_point_eV": 0.9, "energies_of_other_net_spins_above_it_unrelaxed_with_64_sites_and_one_k_point_eV": {"2 μB": 0.96}}, "top_of_the_host's_phonon_bands_in_r²SCAN": "519 cm⁻¹, from the force constants of a perfect cell of 216 sites.", "local_modes": "In r²SCAN none was found about N#2 and Al#1, whose motion is shared among the host's own modes, or only weakly localised.", "light_atoms_in_r²SCAN": [{"atom": "N#2", "neighbours_Å": {"Si#3": 1.97, "Si#4": 1.971, "Si#5": 1.974, "Al#1": 2.116}, "principal_axes": [{"axis": "0.69 -0.05 0.72", "force_constant_eV/Å²": 10.8, "own_wavenumber_cm⁻¹": 458, "quartiles_cm⁻¹": [410, 510, 520]}, {"axis": "-0.37 -0.88 0.30", "force_constant_eV/Å²": 10.5, "own_wavenumber_cm⁻¹": 452, "quartiles_cm⁻¹": [400, 490, 510]}, {"axis": "-0.62 0.48 0.62", "force_constant_eV/Å²": 9.8, "own_wavenumber_cm⁻¹": 436, "quartiles_cm⁻¹": [400, 440, 500]}]}, {"atom": "Al#1", "neighbours_Å": {"N#2": 2.116, "Si#7": 2.47, "Si#6": 2.47, "Si#8": 2.472}, "principal_axes": [{"axis": "0.70 -0.03 0.72", "force_constant_eV/Å²": 10.5, "own_wavenumber_cm⁻¹": 326, "quartiles_cm⁻¹": [170, 340, 410]}, {"axis": "-0.42 -0.82 0.38", "force_constant_eV/Å²": 10.4, "own_wavenumber_cm⁻¹": 324, "quartiles_cm⁻¹": [170, 330, 400]}, {"axis": "-0.58 0.57 0.59", "force_constant_eV/Å²": 8.05, "own_wavenumber_cm⁻¹": 285, "quartiles_cm⁻¹": [170, 280, 350]}]}], "own_wavenumber_of_N#2_along_its_stiffest_axis": {"by_method_with_64_sites_and_one_k_point_cm⁻¹": {"r²SCAN": 447, "HSE06": 472, "PBEsol": 447, "RPBE": 439}, "methods'_range_as_%_of_their_mean": 7.2}, "bonds_by_method_with_64_sites_and_one_k_point_Å": {"mean from N#2 to Si#3, Si#4 and Si#5": {"r²SCAN": 1.986, "HSE06": 1.974, "PBEsol": 1.974, "RPBE": 1.99}, "Al#1–N#2": {"r²SCAN": 2.123, "HSE06": 2.132, "PBEsol": 2.106, "RPBE": 2.121}}, "host_crystal": {"primitive_cell_Å": ["0.0000 2.7221 -2.7221", "-2.7221 -2.7221 0.0000", "0.0000 2.7221 2.7221"], "supercell_matrices": {"216 sites": [[-3, -6, -3], [-3, 0, 3], [-3, 0, -3]], "64 sites": [[-2, -4, -2], [-2, 0, 2], [-2, 0, -2]]}}, "run_times": ["r²SCAN relaxation, force constants and local modes, in VASP, in the main cell (216 atoms): 9,938 s on 32 vCPUs (AMD EPYC).", "r²SCAN relaxation and displacements, in VASP, in the small cell (64 atoms): 280 s on 16 vCPUs (AMD EPYC).", "HSE06 relaxation and displacements, in VASP, in the small cell (64 atoms): 563 s on 16 vCPUs (AMD EPYC).", "PBEsol relaxation and displacements, in VASP, in the small cell (64 atoms): 98 s on 16 vCPUs (AMD EPYC).", "RPBE relaxation and displacements, in VASP, in the small cell (64 atoms): 98 s on 16 vCPUs (AMD EPYC).", "r²SCAN single point at another spin, in VASP, in the small cell (64 atoms): 75 s on 16 vCPUs (Intel Xeon)."]}